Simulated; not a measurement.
{"property": "migration barrier, by several methods", "host": "Al2O3", "host_structure": "θ-phase", "defect": "vacancy of O", "charge": 2, "unpaired_electrons": 0, "definition": "One hop of an atom of O into the fully charged vacancy, over the shortest distance between two sites of that element (in r²SCAN's perfect crystal, 2.54 Å), counted from the lower of its two ends. It had one elastic band, and no other path or form was sought, so it needn't be the barrier to long-range diffusion. That charge needn't be the stable one. This hop joins a 3-fold and a 4-fold coordinated site. That element also has another sort of site, where the vacancy's energy isn't compared here.", "in_every_method": "The structures are r²SCAN's, in fixed supercells on the host's r²SCAN lattice, and the other methods' values are at those. A method shares the doubts of those that it builds on. There is no zero-point, thermal or spin–orbit term, and the two functionals have no added dispersion term. The supercells have no spin polarisation. A charged cell has a uniform background, and no correction, which would nearly cancel in a barrier.", "check_against_measurements": "The measured barriers were in cubic halides, LiH, MgO and SrTiO₃, and all but one were under 1 eV, so they say little of other oxides, nitrides or higher charges, whose errors may be several times as large.", "methods": [{"method": "r²SCAN", "program": "dft", "how": "Plane-wave PAW DFT at 520 eV, in 240 sites. The structures were relaxed with Γ alone, and the value is from single points with one mean-value k-point.", "known_error": "It missed 18 measured barriers of vacancies in simple salts and oxides by 0.10 eV on average (at worst 0.34 too low).", "barrier_eV": 1.87, "energies_of_the_band's_images_as_relaxed_eV": [0.0, 0.68, 0.85, 1.54, 1.87, 1.6, 0.16]}, {"method": "HSE06", "program": "dft", "how": "r²SCAN's value, plus the change from r²SCAN to HSE06 in self-consistent single points, in 100 sites at 520 eV with 2×2×2 k-points.", "known_error": "It missed 18 measured barriers of vacancies in simple salts and oxides by 0.12 eV on average (at worst 0.38 too low).", "barrier_eV": 1.8}, {"method": "RPA+ on r²SCAN's orbitals", "program": "dft", "how": "r²SCAN's value, plus the change from r²SCAN to exact exchange with random-phase correlation and a local short-range correction, evaluated once on r²SCAN's orbitals. That is for the whole cell of 100 sites at 500 eV, without the cores' correlation, at the one k-point (½, ½, 0).", "known_error": "It missed 18 measured barriers of vacancies in simple salts and oxides by 0.09 eV on average (at worst 0.33 too low). Another k-point moved its change by up to 0.24 eV in a test with a small gap, and by 0.03 or less in four others.", "barrier_eV": 1.93, "each_run_with_its_scf": ["9.5 minutes on 32 vCPUs, with 17 GiB", "9.2 minutes on 32 vCPUs, with 17 GiB"]}, {"method": "RPA+ on HSE06's orbitals", "program": "dft", "how": "HSE06's value, plus the change from HSE06 to exact exchange with random-phase correlation and a local short-range correction, evaluated once on HSE06's orbitals. That is for the whole cell of 100 sites at 500 eV, without the cores' correlation, at the one k-point (½, ½, 0).", "known_error": "It missed 18 measured barriers of vacancies in simple salts and oxides by 0.09 eV on average (at worst 0.34 too low). Other k-points moved its change by up to 0.05 eV in five hops in Si and Ge.", "barrier_eV": 1.93, "each_run_with_its_scf": ["13.3 minutes on 32 vCPUs, with 27 GiB", "11.2 minutes on 32 vCPUs, with 27 GiB"]}, {"method": "CCSD(T) embedded in RPA+", "program": "dft", "how": "The value in RPA+ on HSE06's orbitals, plus the change when coupled cluster with singles, doubles and perturbative triples replaces it for 40 electrons on and around 5 O and 4 Al, in the same cell and at the same k-point. It keeps about 8 to 11 virtual natural orbitals for each occupied one, with an MP2 correction for more. The rest of the crystal stays in RPA+.", "known_error": "It missed 18 measured barriers of vacancies in simple salts and oxides by 0.09 eV on average (at worst 0.34 too low). A larger region or more virtual orbitals moved it by up to 0.03 eV in five simple closed-shell hops.", "barrier_eV": 1.9, "each_run_with_its_scf_and_rpa": ["22.2 minutes on 32 vCPUs, with 29 GiB", "27.9 minutes on 32 vCPUs, with 29 GiB"]}], "warnings_in_those_runs": {"correlation_precision": "With these settings, the correlated method runs partly below double precision."}, "structures": {"about": "r²SCAN's places in the smaller cell, in Å, of the atoms near the change, at the minimum and then at the saddle, where like atoms are paired by nearness. A star marks CCSD(T)'s region.", "unit_cell_ang": [[0.0, 2.909, 0.0], [-1.365, 0.0, 5.451], [5.903, -1.455, 0.0]], "supercell_ang": [[4.539, -7.273, 5.452], [-4.539, -7.273, -5.452], [2.729, 0.0, -10.903]], "atoms": ["O* 0.00 0.00 0.00 → 0.36 0.00 -1.89", "Al* -1.28 0.00 1.33 → -2.21 0.00 1.95", "Al* 0.12 -1.65 -1.03 → 0.18 -1.61 -1.33", "Al* 0.12 1.65 -1.03 → 0.18 1.61 -1.33", "O* -0.84 0.00 3.01 → -0.94 0.00 3.10", "O* -2.21 -1.46 1.06 → -2.24 -1.47 1.04", "O* -2.21 1.46 1.06 → -2.24 1.47 1.04", "O* -4.41 0.00 1.77 → -4.15 0.00 1.80", "Al* 1.89 0.00 0.74 → 2.08 0.00 0.80", "O 1.96 -1.42 -0.64 → 2.02 -1.44 -0.53", "O 1.96 1.43 -0.64 → 2.02 1.44 -0.53", "O -3.09 -1.34 3.98 → -3.16 -1.31 3.91", "O -3.09 1.34 3.98 → -3.16 1.31 3.91", "O -1.61 1.45 -1.58 → -1.67 1.54 -1.54", "O -1.61 -1.45 -1.58 → -1.67 -1.54 -1.54", "Al -4.14 0.00 3.43 → -4.38 0.00 3.52", "Al -4.06 -1.47 0.70 → -4.05 -1.53 0.61", "Al -4.06 1.47 0.70 → -4.05 1.53 0.61", "O 1.54 -1.45 1.88 → 1.53 -1.40 1.88", "O 1.54 1.45 1.88 → 1.53 1.40 1.88", "Al -2.58 0.00 -1.86 → -2.47 0.00 -1.81", "Al -1.13 -1.44 4.18 → -1.13 -1.46 4.23", "Al -1.13 1.44 4.18 → -1.13 1.46 4.23", "Al -1.33 2.94 1.41 → -1.26 2.87 1.35", "Al -1.33 -2.94 1.41 → -1.26 -2.87 1.35", "O 0.01 2.97 0.21 → 0.03 2.88 0.11", "O 0.01 -2.97 0.21 → 0.03 -2.88 0.11", "O 0.49 2.91 -2.31 → 0.57 2.99 -2.40", "O 0.49 -2.91 -2.31 → 0.57 -2.99 -2.40", "O -3.88 0.00 -0.65 → -3.88 0.00 -0.66", "O -0.88 -1.43 -4.32 → -0.91 -1.49 -4.33", "O -0.88 1.43 -4.32 → -0.91 1.49 -4.33", "Al -0.36 0.00 -5.17 → -0.34 0.00 -5.01", "Al 3.30 -1.46 -1.86 → 3.30 -1.46 -1.83", "Al 3.30 1.46 -1.86 → 3.30 1.46 -1.83"]}, "run_times": ["r²SCAN relaxation of the crystal, in the DFT code (10 atoms): 22 s on 16 vCPUs (AMD EPYC).", "r²SCAN relaxation, in the DFT code, 4 runs (99 to 239 atoms): 17 to 26 s each on 16 vCPUs (AMD EPYC).", "r²SCAN elastic band, in the DFT code, 2 runs (99 to 239 atoms): 53 to 92 s each on 32 vCPUs (AMD EPYC).", "r²SCAN single point, in the DFT code, 4 runs (99 to 239 atoms): 14 to 27 s each on 16 vCPUs (AMD EPYC).", "HSE06 single point, in the DFT code, 2 runs (99 atoms): 67 to 94 s each on 16 vCPUs (AMD EPYC).", "RPA+ single point on r²SCAN's orbitals, in the DFT code, 2 runs (99 atoms): 552 to 573 s each on 32 vCPUs (AMD EPYC).", "RPA+ single point on HSE06's orbitals, in the DFT code, 2 runs (99 atoms): 671 to 801 s each on 32 vCPUs (AMD EPYC).", "CCSD(T) within RPA+ single point on HSE06's orbitals, in the DFT code, 2 runs (99 atoms): 1,331 to 1,674 s each on 32 vCPUs (AMD EPYC)."]}